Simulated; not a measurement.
{"property": "local vibrational modes of a defect", "host": "wurtzite GaN", "formula": "GaN", "defect": "an interstitial F paired with an interstitial F", "symbol": "F_i–F_i", "charge": "-2", "space_group_of_the_host": "P6_3mc", "series": ["Local modes of an interstitial F paired with another defect, in wurtzite GaN", "Local modes of F_i–F_i in wurtzite GaN, by charge", "Local modes of F_i–F_i(-2) across hosts"], "method": "Every value is calculated by DFT, and not measured, in the plane-wave PAW program VASP 6.6.1, and is in the meta-GGA r²SCAN unless it's under another method's name. The cell has 156 sites, on the lattice of r²SCAN in our DFT code, with one mean-value k-point, a cutoff of 500 eV and the PAW files F_GW_new, Ga_d_GW and N_GW_new. Its charge has a uniform background, and its forces no correction for that. Each run began with a rough one in PBEsol, from neutral atoms, whose mismatch in charge can set off a BRMIX warning there. The form and spin that it starts from were the lowest at this charge in HSE06, in a search of many sites, shapes and spins in our DFT code, on an earlier build, in which this charge is stable for some Fermi levels. That leaves out states whose carrier spreads into the host's bands. Such a search misses a lower form in about 4% of cases. r²SCAN relaxed that start, and moved each light atom (F#2 and F#1) by ±0.02 Å along three axes. The other force constants began as the perfect supercell's in r²SCAN, with guessed springs for new bonds. Those that a local mode needs were then calculated, by further moves along it, until at least 95% of it lay along calculated moves. That analysis is by our own code. To compare methods, r²SCAN, the screened hybrid HSE06 and the GGAs PBEsol and RPBE were each set to relax the defect in a cell of 72 sites with one k-point, and to move it there along the highest of those modes, up to three (only the highest of a degenerate set), allowing for a small change in their shape. All keep that one lattice. Each method's own would change its values. There is no dispersion term, spin–orbit coupling, temperature or zero-point expansion of the lattice.", "lab_check": "For modes of heavier atoms, r²SCAN passed a check against 45 measured lines in semiconductors, with none in an oxide. It found no mode for one. Its harmonic values of the rest were 2.0% off on average and 9% at worst, and its changes between defects in one host were 8% off, with the right sign in 269 of the 270 that were over 3%. HSE06 was about 2% off, and PBEsol and RPBE 3 to 4% too low. Over both H and heavier atoms, 45 isotope shifts were 4.6% off. Most of the measured lines were read in abstracts, reviews and tables, and no mode in a gap of the host's bands was among them.", "known_error": "Most defects' modes in such crystals differ by under 3% between this cell and a smaller one. But among those for which the smaller was given up, as here, they differed by up to 15%, and no cell larger than this one was tried. Harder PAW files at 950 eV changed 115 defects' modes by 0.5% on average and 7% at most. Moving every atom changed three defects' by at most 0.2%. A mode near a band's edge can count as local in one cell and not in another, and one can be missed if it's weakly localised, above all in a gap, or if it lies mostly on a displaced neighbour. Under 1,000 cm⁻¹ HSE06's values, which come from its forces, are now and then rough. ", "definitions": "A local mode here lies outside the perfect crystal's phonon bands (over 1% above their top, or in a gap and 2.5% clear of them), and has at least 30% of its kinetic energy on the light atoms and their neighbours. The defect's other atoms may have modes of their own, which are given apart, and only where they were calculated and lie over 2% above the bands. The point group is that of the atoms within about 3 Å of the defect, to 0.05 Å. Modes that it makes degenerate are given as one, at their mean, since the cell's shape and its k-points can split them, and can lower the point group too. Wavenumbers are harmonic unless they're called anharmonic, and are for each element's commonest isotope. Whether a mode shows in infrared absorption or Raman scattering isn't calculated. A light atom's force constants and own wavenumbers are with every other atom held, along its three principal axes, and aren't lines of a spectrum. Its quartiles are those of the wavenumbers among which its kinetic energy along that axis is shared once all atoms move. Inside the host's bands these are rough, since they rest mostly on the perfect crystal's force constants, and are no sharp lines. A small v is a vacancy.", "notes": ["A smaller cell, of 72 sites, was tried first and given up. A light atom's bond came out 1.2% off the search's."], "structure_in_r²SCAN": {"shape": "One F lies between the sites, with 5 Ga at 1.91 to 2.46 Å, 4 N at 2.42 to 2.46 Å and 1 F at 2.47 Å. One F lies between the sites, with 5 Ga at 1.91 to 2.46 Å, 4 N at 2.42 to 2.46 Å and 1 F at 2.47 Å. Those two atoms are 2.47 Å apart. Of the host's other atoms, these have drawn together: N–Ga from 3.23 to 2.05 Å. Of the host's other atoms, these have drawn apart: Ga–N from 1.95 to 3.31 Å.", "point_group": "Cs", "atoms_Å": {"F#1": "0.000 0.000 0.000", "F#2": "1.236 -2.133 -0.002", "Ga#3": "1.170 -0.747 -1.312", "Ga#4": "2.780 -3.404 -0.864", "Ga#5": "-0.322 1.978 -0.868", "Ga#6": "-1.912 -0.719 -0.890", "Ga#7": "-0.346 -3.426 -0.892", "N#8": "1.262 -0.694 1.998", "N#9": "-0.481 -1.699 -1.778", "N#10": "2.900 -1.607 -1.686", "N#11": "1.291 1.181 -1.685"}, "largest_force_left_eV/Å": 0.005}, "electrons_in_r²SCAN": {"net_spin_μB": 0, "least_gap_within_one_spin_at_the_k_point_eV": 2.37, "energies_of_other_net_spins_above_it_unrelaxed_with_72_sites_and_one_k_point_eV": {"2 μB": 3.11}}, "top_of_the_host's_phonon_bands_in_r²SCAN": "742 cm⁻¹, from the force constants of a perfect cell of 156 sites. Those lack the long-range field of the longest longitudinal optical waves, which may lie higher, or in a gap. Without that field a gap among the optical bands can also close, and a mode in it then isn't listed.", "local_modes": [{"r²SCAN_wavenumber_cm⁻¹": 481, "degeneracy": 1, "lies": "in the gap between the host's phonon bands, from 342 to 538 cm⁻¹", "motion": "It's shared by F#1 and F#2.", "shares_of_its_kinetic_energy": {"F#1": 0.32, "F#2": 0.3, "N#9": 0.11, "Ga#3": 0.1}, "moves_for_a_longest_of_1": {"F#1": "-0.61 0.48 0.64", "F#2": "0.11 -0.75 0.61", "Ga#3": "0.07 0.03 -0.28", "Ga#4": "0.03 0.01 -0.04", "Ga#5": "0.02 0.02 -0.04", "Ga#6": "-0.05 -0.03 -0.02", "Ga#7": "-0.04 -0.03 -0.02", "N#8": "0.03 0.01 0.15", "N#9": "0.58 0.34 0.18", "N#10": "-0.22 0.09 0.15", "N#11": "-0.04 -0.23 0.15"}, "changes_of_bonds_with_those_moves": {"F#2–Ga#3": 1.18, "F#2–Ga#4": -0.23, "F#1–Ga#3": 1.21, "F#1–Ga#5": -0.24}, "direction_of_F#1's_move": "51° from the c axis", "by_method_with_72_sites_and_one_k_point_cm⁻¹": {"r²SCAN": 469, "HSE06": 460, "PBEsol": 449, "RPBE": 449}, "methods'_range_as_%_of_their_mean": 4.4}, {"r²SCAN_wavenumber_cm⁻¹": 446, "degeneracy": 1, "lies": "in the gap between the host's phonon bands, from 342 to 538 cm⁻¹", "motion": "It's shared by F#1 and F#2.", "shares_of_its_kinetic_energy": {"F#2": 0.34, "F#1": 0.33, "N#10": 0.08, "N#11": 0.08, "Ga#3": 0.03}, "moves_for_a_longest_of_1": {"F#1": "0.36 -0.32 -0.86", "F#2": "0.08 -0.48 0.88", "Ga#3": "-0.07 0.13 0.00", "Ga#4": "0.05 -0.04 -0.04", "Ga#5": "0.02 -0.06 0.04", "Ga#6": "-0.01 0.04 0.04", "Ga#7": "-0.03 0.03 -0.04", "N#8": "-0.06 0.10 0.00", "N#9": "0.11 -0.17 0.00", "N#10": "-0.43 0.32 0.20", "N#11": "-0.06 0.52 -0.19"}, "changes_of_bonds_with_those_moves": {"F#2–Ga#3": 1.05, "F#2–Ga#7": 0.15, "F#1–Ga#3": -1.03, "F#1–Ga#6": -0.16}, "direction_of_F#2's_move": "29° from the c axis", "by_method_with_72_sites_and_one_k_point_cm⁻¹": {"r²SCAN": 436, "HSE06": 427, "PBEsol": 416, "RPBE": 415}, "methods'_range_as_%_of_their_mean": 4.9}, {"r²SCAN_wavenumber_cm⁻¹": 354, "degeneracy": 1, "lies": "in the gap between the host's phonon bands, from 342 to 538 cm⁻¹", "motion": "It's shared by F#1 and F#2.", "shares_of_its_kinetic_energy": {"F#2": 0.3, "F#1": 0.28, "Ga#3": 0.1, "N#8": 0.04, "Ga#6": 0.02}, "moves_for_a_longest_of_1": {"F#1": "-0.15 -0.91 0.30", "F#2": "-0.90 0.32 0.29", "Ga#3": "0.24 0.13 -0.11", "Ga#4": "0.06 0.04 -0.04", "Ga#5": "0.05 0.04 -0.03", "Ga#6": "-0.14 0.02 0.02", "Ga#7": "-0.04 -0.12 0.02", "N#8": "0.04 0.02 0.45", "N#9": "-0.05 -0.03 -0.11", "N#10": "-0.08 -0.08 0.13", "N#11": "-0.10 -0.03 0.12"}, "changes_of_bonds_with_those_moves": {"F#2–Ga#4": 0.98, "F#2–Ga#7": -0.24, "F#1–Ga#3": 0.11, "F#1–Ga#5": 0.96, "F#1–Ga#6": -0.2}, "direction_of_F#2's_move": "73° from the c axis", "by_method_with_72_sites_and_one_k_point_cm⁻¹": {"r²SCAN": 357, "HSE06": 355, "PBEsol": 347, "RPBE": 356}, "methods'_range_as_%_of_their_mean": 2.7}], "modes_above_the_bands_on_the_defect's_other_atoms": [{"r²SCAN_wavenumber_cm⁻¹": 825, "atom_with_the_largest_share": "N (70%), 2.5 Å from the nearest light atom, with Ga at 1.87 Å, Ga at 1.87 Å, Ga at 1.91 Å and Ga at 2.05 Å"}, {"r²SCAN_wavenumber_cm⁻¹": 790, "atom_with_the_largest_share": "N (75%), 2.5 Å from the nearest light atom, with Ga at 1.88 Å, Ga at 1.95 Å, Ga at 1.95 Å and Ga at 1.96 Å"}, {"r²SCAN_wavenumber_cm⁻¹": 779, "atom_with_the_largest_share": "N (22%), 2.4 Å from the nearest light atom, with Ga at 1.90 Å, Ga at 1.95 Å, Ga at 1.97 Å and Ga at 1.98 Å"}, {"r²SCAN_wavenumber_cm⁻¹": 767, "atom_with_the_largest_share": "N (29%), 2.4 Å from the nearest light atom, with Ga at 1.90 Å, Ga at 1.95 Å, Ga at 1.97 Å and Ga at 1.98 Å"}], "light_atoms_in_r²SCAN": [{"atom": "F#2", "neighbours_Å": {"Ga#3": 1.909, "Ga#4": 2.177, "Ga#7": 2.229}, "principal_axes": [{"axis": "0.02 -0.56 0.83", "force_constant_eV/Å²": 17.7, "own_wavenumber_cm⁻¹": 504, "quartiles_cm⁻¹": [450, 480, 530]}, {"axis": "0.86 -0.41 -0.30", "force_constant_eV/Å²": 9.56, "own_wavenumber_cm⁻¹": 370, "quartiles_cm⁻¹": [290, 330, 350]}, {"axis": "0.51 0.72 0.48", "force_constant_eV/Å²": 6.72, "own_wavenumber_cm⁻¹": 310, "quartiles_cm⁻¹": [230, 270, 270]}]}, {"atom": "F#1", "neighbours_Å": {"Ga#3": 1.91, "Ga#5": 2.184, "Ga#6": 2.228}, "principal_axes": [{"axis": "0.47 -0.30 -0.83", "force_constant_eV/Å²": 17.7, "own_wavenumber_cm⁻¹": 503, "quartiles_cm⁻¹": [450, 480, 500]}, {"axis": "-0.05 -0.95 0.32", "force_constant_eV/Å²": 9.46, "own_wavenumber_cm⁻¹": 368, "quartiles_cm⁻¹": [290, 320, 350]}, {"axis": "0.88 0.11 0.47", "force_constant_eV/Å²": 6.7, "own_wavenumber_cm⁻¹": 310, "quartiles_cm⁻¹": [230, 270, 280]}]}], "bonds_by_method_with_72_sites_and_one_k_point_Å": {"F#2–Ga#3": {"r²SCAN": 1.918, "HSE06": 1.916, "PBEsol": 1.927, "RPBE": 1.946}, "F#1–Ga#3": {"r²SCAN": 1.925, "HSE06": 1.923, "PBEsol": 1.935, "RPBE": 1.956}}, "host_crystal": {"primitive_cell_Å": ["3.1839 0.0000 0.0000", "-1.5920 2.7574 0.0000", "0.0000 0.0000 5.1846"], "supercell_matrices": {"156 sites": [[3, -1, 1], [-2, -3, 2], [1, -2, -2]], "72 sites": [[-2, 1, 1], [2, -1, 1], [3, 3, 1]]}}, "run_times": ["r²SCAN relaxation, force constants and local modes, in VASP, in the small cell (74 atoms): 10,878 s on 16 vCPUs (AMD EPYC).", "r²SCAN relaxation, force constants and local modes, in VASP, in the main cell (158 atoms): 16,830 s on 32 vCPUs (AMD EPYC).", "r²SCAN relaxation and displacements, in VASP, in the small cell (74 atoms): 3,063 s on 16 vCPUs (AMD EPYC).", "HSE06 relaxation and displacements, in VASP, in the small cell (74 atoms): 2,368 s on 32 vCPUs (Intel Xeon).", "PBEsol relaxation and displacements, in VASP, in the small cell (74 atoms): 972 s on 16 vCPUs (AMD EPYC).", "RPBE relaxation and displacements, in VASP, in the small cell (74 atoms): 1,151 s on 16 vCPUs (Intel Xeon).", "r²SCAN single point at another spin, in VASP, in the small cell (74 atoms): 214 s on 16 vCPUs (Intel Xeon)."]}